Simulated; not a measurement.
{"series": "Wet etching by water, helped by H₂SO₄, with 3 further water molecules: Si–NHSiH₃, with NH₂ or F on the centre", "what_changes": "the number of F groups on the centre", "about": "These values are gathered from the members' own records, and the series may have further members that aren't given here. A pair of members is compared in the methods that have both. The methods disagree on it if two put it in opposite orders, each by more than any stated margin, and it's otherwise too close to tell if one is within that margin. Signs are counted likewise. A percentage is null where the mean size is within the margin. Agreement between methods doesn't show that they're right.", "quantities": [{"quantity": "the free-energy barrier at 25 °C, in kJ/mol, as the largest rise from the separate reactants, their complex or an intermediate", "methods_and_checks": ["Each cluster is a free molecule, whose name gives the bond that breaks after a dash, or as atoms 1 and 2 of its SMILES, and one step's rate isn't a film's etch rate. The functionals' values are def2-TZVPD single points by PySCF 2.15.1, in SMD water unless another continuum is named, on B3LYP-D4's structures, which a learned potential proposed, and with B3LYP-D4's vibrations. Any CCSD(T) is Psi4 1.11's DLPNO, with MP2's correction to the basis limit and ωB97M-V's solvation. The separate reactants are the cluster alone, and the etchant with its waters, each at 1 mol/L but for water, which is pure. Every method's barrier is along the path whose top is the lowest found by ωB97M-V, though it may start from a minimum beside that path, and every method's highest free energy is on that same path, which needn't be the lowest by the other methods. These calculations missed their check against measurements. ωB97M-V's barriers are 13 kJ/mol (17%) off on average for molecules in water, and order 49 of 53 clearly different pairs rightly, but its differences are about as far off as the measured ones are large. Against films' etch rates it's 27 kJ/mol (30%) off for Si, Ge and their compounds, and 44 (54%) too low for metals' oxides. It orders only 24 of 35 clear pairs of films rightly, and wrongly makes nitride faster than silica in dilute HF, and Ge slower than Si in H₂O₂.", "Water's own path also runs in such a bath, so a barrier above water's doesn't mean that this etchant slows the step.", "The etchant's parts start together, and the cost of bringing them together from a dilute bath is left out."]}, {"quantity": "the path's highest free energy above the separate reactants at 25 °C, in kJ/mol", "methods_and_checks": ["Each cluster is a free molecule, whose name gives the bond that breaks after a dash, or as atoms 1 and 2 of its SMILES, and one step's rate isn't a film's etch rate. The functionals' values are def2-TZVPD single points by PySCF 2.15.1, in SMD water unless another continuum is named, on B3LYP-D4's structures, which a learned potential proposed, and with B3LYP-D4's vibrations. Any CCSD(T) is Psi4 1.11's DLPNO, with MP2's correction to the basis limit and ωB97M-V's solvation. The separate reactants are the cluster alone, and the etchant with its waters, each at 1 mol/L but for water, which is pure. Every method's barrier is along the path whose top is the lowest found by ωB97M-V, though it may start from a minimum beside that path, and every method's highest free energy is on that same path, which needn't be the lowest by the other methods. These calculations missed their check against measurements. ωB97M-V's barriers are 13 kJ/mol (17%) off on average for molecules in water, and order 49 of 53 clearly different pairs rightly, but its differences are about as far off as the measured ones are large. Against films' etch rates it's 27 kJ/mol (30%) off for Si, Ge and their compounds, and 44 (54%) too low for metals' oxides. It orders only 24 of 35 clear pairs of films rightly, and wrongly makes nitride faster than silica in dilute HF, and Ge slower than Si in H₂O₂.", "Water's own path also runs in such a bath, so a barrier above water's doesn't mean that this etchant slows the step.", "The etchant's parts start together, and the cost of bringing them together from a dilute bath is left out."], "members": [{"member": "Si(NH₂)₃–NHSiH₃", "ωB97M-V": -32.2, "PBE0-D3(BJ)": -30.9, "r²SCAN-D4": -29.7, "LC-ωPBE-D3(BJ)": -37.7, "ωB97M-V in C-PCM": -30.5}, {"member": "SiF₃–NHSiH₃", "ωB97M-V": 39.3, "PBE0-D3(BJ)": 38.7, "r²SCAN-D4": 33.0, "LC-ωPBE-D3(BJ)": 35.6, "ωB97M-V in C-PCM": 51.6}], "agreement": {"margin": 4.0, "all methods": {"on_each_member's_sign": {"agree": 2, "disagree": 0}, "on_each_pair's_order": {"agree": 1, "disagree": 0}}, "PBE0-D3(BJ) against ωB97M-V": {"on_each_member's_sign": {"agree": 2, "disagree": 0}, "on_each_pair's_order": {"agree": 1, "disagree": 0}, "mean_difference": 0.35, "mean_absolute_difference_as_percent_of_the_mean_size": 2.7, "mean_absolute_difference_in_changes_between_members_as_percent_of_their_mean_size": 2.7}, "r²SCAN-D4 against ωB97M-V": {"on_each_member's_sign": {"agree": 2, "disagree": 0}, "on_each_pair's_order": {"agree": 1, "disagree": 0}, "mean_difference": -1.9, "mean_absolute_difference_as_percent_of_the_mean_size": 12.3, "mean_absolute_difference_in_changes_between_members_as_percent_of_their_mean_size": 12.3}, "LC-ωPBE-D3(BJ) against ωB97M-V": {"on_each_member's_sign": {"agree": 2, "disagree": 0}, "on_each_pair's_order": {"agree": 1, "disagree": 0}, "mean_difference": -4.6, "mean_absolute_difference_as_percent_of_the_mean_size": 12.9, "mean_absolute_difference_in_changes_between_members_as_percent_of_their_mean_size": 2.5}, "ωB97M-V in C-PCM against ωB97M-V": {"on_each_member's_sign": {"agree": 2, "disagree": 0}, "on_each_pair's_order": {"agree": 1, "disagree": 0}, "mean_difference": 7.0, "mean_absolute_difference_as_percent_of_the_mean_size": 19.6, "mean_absolute_difference_in_changes_between_members_as_percent_of_their_mean_size": 14.8}}}]}